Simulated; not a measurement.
{"series": "Adsorption of the methylaluminium chlorides on α-cristobalite SiO₂(101) with 4.9 Si–CH₃ per nm²", "what_changes": "the number of Cl", "about": "These values are gathered from the members' own records, and the series may have further members that aren't given here. A pair of members is compared in the methods that have both. The methods disagree on it if two put it in opposite orders, each by more than any stated margin, and it's otherwise too close to tell if one is within that margin. Signs are counted likewise. A percentage is null where the mean size is within the margin. Agreement between methods doesn't show that they're right.", "quantities": [{"quantity": "adsorption energy, in eV", "methods_and_checks": ["Plane-wave PAW DFT, with one adsorbate in a periodic slab's cell. A learned potential proposed the poses, r²SCAN+rVV10 relaxed the best, and the other functionals took its lowest structure, which they relaxed again on metals and left as it was elsewhere, so another form may be lower in them. Each value is for the lowest structure found in which the adsorbate stays whole, counted from the clean slab and the free adsorbate, and is negative for binding. A member that reacted in every start, or in effect in its lowest structure, is missing. Reactions weren't searched for and no barrier was calculated, so a member with no remark on a lower product may be only metastable too. Members can also differ in their cell, as each one's coverage shows, and unlike surfaces in their slab's thickness and in how fully they're ended."], "members": [{"member": "AlMe3", "note": "0.6 per nm²; no bond to the surface; counted from the monomer, though its vapour can be largely dimers; its class is unchecked against measurements", "r²SCAN+rVV10": -0.42, "rev-vdW-DF2": -0.36, "RPBE-D3": -0.41, "HSE06-D3": -0.48, "ωB97M-V": -0.45}, {"member": "AlMe2Cl", "note": "0.6 per nm²; Al bonded to the surface's O at 2.08 Å; counted from the monomer, though its vapour can be largely dimers; its class is unchecked against measurements", "r²SCAN+rVV10": -0.45, "rev-vdW-DF2": -0.27, "RPBE-D3": -0.26, "HSE06-D3": -0.47, "ωB97M-V": -0.53}, {"member": "AlCl3", "note": "0.6 per nm²; Al bonded to the surface's O at 1.93 Å; counted from the monomer, though its vapour can be largely dimers; its class is unchecked against measurements", "r²SCAN+rVV10": -0.82, "rev-vdW-DF2": -0.63, "RPBE-D3": -0.6, "HSE06-D3": -0.9, "ωB97M-V": -0.91}], "agreement": {"margin": 0.05, "all methods": {"on_each_member's_sign": {"agree": 3, "disagree": 0}, "on_each_pair's_order": {"agree": 2, "disagree": 1}}, "rev-vdW-DF2 against r²SCAN+rVV10": {"on_each_member's_sign": {"agree": 3, "disagree": 0}, "on_each_pair's_order": {"agree": 2, "disagree": 0, "too_close_to_tell": 1}, "mean_difference": 0.143, "mean_absolute_difference_as_percent_of_the_mean_size": 25.4, "mean_absolute_difference_in_changes_between_members_as_percent_of_their_mean_size": 32.5}, "RPBE-D3 against r²SCAN+rVV10": {"on_each_member's_sign": {"agree": 3, "disagree": 0}, "on_each_pair's_order": {"agree": 2, "disagree": 0, "too_close_to_tell": 1}, "mean_difference": 0.14, "mean_absolute_difference_as_percent_of_the_mean_size": 24.9, "mean_absolute_difference_in_changes_between_members_as_percent_of_their_mean_size": 52.5}, "HSE06-D3 against r²SCAN+rVV10": {"on_each_member's_sign": {"agree": 3, "disagree": 0}, "on_each_pair's_order": {"agree": 2, "disagree": 0, "too_close_to_tell": 1}, "mean_difference": -0.0533, "mean_absolute_difference_as_percent_of_the_mean_size": 9.5, "mean_absolute_difference_in_changes_between_members_as_percent_of_their_mean_size": 15.0}, "ωB97M-V against r²SCAN+rVV10": {"on_each_member's_sign": {"agree": 3, "disagree": 0}, "on_each_pair's_order": {"agree": 2, "disagree": 0, "too_close_to_tell": 1}, "mean_difference": -0.0667, "mean_absolute_difference_as_percent_of_the_mean_size": 11.8, "mean_absolute_difference_in_changes_between_members_as_percent_of_their_mean_size": 15.0}}}]}